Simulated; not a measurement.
{"property": "cleavage with guests", "host": "NiAl", "host_structure": "B2", "plane": "(1 1 0)", "guest": "Hf on Al sites", "coverage": "2.16 per nm², which is 1 in 4 of the plane's own cells", "series": ["The cleavage of B2 NiAl on (1 1 0), with guests on Al sites, 1 in 4 cells", "The cleavage of B2 NiAl on (1 1 0), with Hf on Al sites"], "definition": "The guests lie in an ordered sheet at the cut. The work of separation is the energy to part the crystal at a cut, per unit area, and so is the sum of the two new faces' energies. The rigid one moves the two sides apart with no atom relaxed, and the traction is its slope with the opening. The relaxed work's change for each guest is the guest's energy on the new face less that in the crystal, which is the segregation energy in Rice and Wang's theory of embrittlement. A negative one weakens the crystal. The number of guests is fixed, as in a fast fracture, and every cell is neutral. The relaxed work takes them from their lowest form in the crystal to their lowest on a face, and the rigid one parts the crystal as it has relaxed around them. The rigid values are those of one cut. The cut one layer further along, or one that leaves the guests on the other half, can be weaker. Other defects of the same atoms in the crystal, such as an interstitial guest beside a vacancy, weren't searched, and may be lower. The z axis is the plane's normal, so a slab's upper face is (1 1 0).", "method": "r²SCAN in VASP 6.6.1 (a patched build), on 56 sites that are 14.2 Å thick, in a cell of 7.01 × 7.01 Å at 71°, with about 12.5 Å of vacuum once they're apart. The learned potential PET-MAD ranked the plane's cuts, of which r²SCAN's lowest was taken, and searched the clean faces for a reconstruction in this cell. It then relaxed the guest from the faces' outermost Al sites, and from each sort of Al site in the crystal, in 22 relaxations. r²SCAN relaxed the lowest forms, and every value and structure here is DFT's. In the crystal the plane's lattice and the cell's lean were held, and its height relaxed on the coarser mesh, so the traction at no opening isn't quite zero. Moments were tried with the guest in the crystal and on a face. In the guest's relaxations, the host's own atoms were given moments only on a face whose clean form has some. Proposed forms in which a layer peels off were left out, since in a metastable crystal they begin another phase. So were clean faces on which the search's heat or hard shakes had put an atom on another element's site, or sunk one metal below another, which takes diffusion. The slab's middle, with 8 of its atoms, was held as in the crystal. The rest was relaxed on 15 k-points, and the energy is on 36 k-points, with Methfessel–Paxton smearing of 0.2 eV and, where its faces differ, a dipole correction. A relaxation had that only if the slab has a gap and its two vacuum levels differ by over 1 eV. The closed cell has the same points in the plane, and its cut was opened by lengthening its third vector, with fewer points along that as it opens, which can move the curve's tail by up to 3% of the work. All values are from plane waves to 600 eV and the PAW datasets Ni_sv_GW, Al and Hf_sv_GW. Stresses were corrected for the basis's Pulay stress. Moments, parallel on each face, were tried on any d elements among the atoms that lose bonds. A magnetic state is given if it's over 4 meV lower, so where moments are just setting in, a traction can be too high by a few per cent of the peak. PBEsol, RPBE and r²SCAN+rVV10 repeated the key energies, and the traction at r²SCAN's peak, as single points on its structures, strained to their own lattices, but for r²SCAN+rVV10, which is on r²SCAN's. The other functionals had the starting moments of r²SCAN's magnetic states, and tried no others. Bader's charges are from critic2. Neighbours are listed out to 3.02 Å, or to 1.22 times the nearest one's distance if that is more, and gaps are those on the k-mesh. There is no spin–orbit coupling, zero-point motion or temperature.", "known_errors": "Values of this sort haven't been checked against measurements. In a few tests, a finer k-mesh, a thicker slab or single points in a second code, our DFT code, moved a guest's change in the relaxed work by about 0.01 eV, or under 1% of its cell's work. A harder search of 9 random cases moved none by over 0.01 eV. Those forms are included, but a face, or a guest on a site, may have a lower one too. The changes in the rigid work and the traction depend far more on the guest's form, and on how it lies to the cut: with N in AlN, two equally low forms give the first as 0.0 and −1.0 eV. ", "change_in_the_relaxed_work_eV_per_guest": {"r2SCAN": -0.63, "PBEsol": -0.52, "RPBE": -0.49, "r2SCAN+rVV10": -0.59}, "agreement_on_that_change": "The methods agree on the sign. They span 0.14 eV, or 25% of their mean size.", "change_in_the_relaxed_work_percent": {"r2SCAN": -6.2, "PBEsol": -5.0, "RPBE": -5.7, "r2SCAN+rVV10": -5.1}, "change_in_the_rigid_work_eV_per_guest": {"r2SCAN": -0.35, "PBEsol": -0.27, "RPBE": -0.26, "r2SCAN+rVV10": -0.31}, "change_in_the_peak_traction_percent": {"r2SCAN": -4.5, "PBEsol": -3.7, "RPBE": -3.6, "r2SCAN+rVV10": -2.5}, "agreement_on_the_traction's_change": "The methods agree on the sign. They span 2 percentage points, or 56% of their mean size.", "relaxed_work_of_separation_J_per_m2": {"with_guests": {"r2SCAN": 3.34, "PBEsol": 3.44, "RPBE": 2.72, "r2SCAN+rVV10": 3.83}, "clean": {"r2SCAN": 3.55, "PBEsol": 3.62, "RPBE": 2.88, "r2SCAN+rVV10": 4.03}}, "peak_traction_GPa": {"with_guests": {"r2SCAN": 26.7, "PBEsol": 26.0, "RPBE": 22.0, "r2SCAN+rVV10": 28.3}, "clean": {"r2SCAN": 28.0, "PBEsol": 27.0, "RPBE": 22.9, "r2SCAN+rVV10": 29.0}}, "cut": {"bonds_broken_in_the_cell": "16 Ni–Al of 2.48 Å, 8 Ni–Ni of 2.86 Å, 8 Al–Al of 2.86 Å", "outermost_atoms": "4 Ni + 4 Al on both faces", "gap_between_its_atomic_planes_ang": 2.02}, "perfect_crystal_r2SCAN": {"space_group": "Pm-3m (221)", "conventional_cell_to_which_the_indices_refer": {"a_ang": 2.86}, "atoms": [{"element": "Ni", "neighbours_ang": "8 Al at 2.477, 6 Ni at 2.860", "bader_charge_e": -1.86}, {"element": "Al", "neighbours_ang": "8 Ni at 2.477, 6 Al at 2.860", "bader_charge_e": 1.86}]}, "guest_in_the_crystal_r2SCAN": {"distance_from_the_cut's_middle_ang": 1.04, "neighbours_ang": "4 Ni at 2.524, 4 Ni at 2.558, 2 Al at 2.879, 4 Al at 2.924", "bader_charge_e": 1.45, "expansion_along_the_normal_ang": 0.1, "starts_on_the_coarser_mesh": [{"start": "one of the search's", "ended": "as the one given"}], "structure": {"cell_ang": [[5.721, -4.045, 0.0], [5.721, 4.045, 0.0], [0.0, -2.023, 14.263]], "atoms_ang": ["Ni 0.008 2.023 1.044", "Al -1.430 0.031 1.060", "Ni 0.005 4.045 3.086", "Al -1.430 2.020 3.073", "Ni -0.002 6.066 5.096", "Al -1.430 4.042 5.103", "Ni -0.004 8.093 7.119", "Al -1.430 6.071 7.123", "Ni 0.005 10.119 9.146", "Al -1.430 8.093 9.152", "Ni 0.028 12.136 11.142", "Al -1.430 10.082 11.165", "Ni 0.028 14.196 13.244", "Ni 2.833 2.023 1.084", "Al 1.431 0.000 1.037", "Ni 2.855 4.040 3.079", "Al 1.413 2.020 3.091", "Ni 2.865 6.065 5.106", "Al 1.430 4.043 5.107", "Ni 2.862 8.093 7.129", "Al 1.430 6.070 7.119", "Ni 2.855 10.114 9.140", "Al 1.413 8.093 9.134", "Ni 2.853 12.136 11.182", "Al 1.431 10.113 11.188", "Ni 2.832 14.121 13.245", "Al 1.449 12.136 13.244", "Ni 5.749 2.023 1.084", "Al 4.291 -0.033 1.062", "Ni 5.726 4.040 3.079", "Al 4.291 2.020 3.075", "Ni 5.716 6.065 5.106", "Al 4.291 4.045 5.096", "Ni 5.719 8.093 7.129", "Al 4.291 6.068 7.129", "Ni 5.726 10.114 9.140", "Al 4.291 8.093 9.150", "Ni 5.728 12.136 11.182", "Al 4.291 10.146 11.163", "Ni 5.749 14.121 13.245", "Al 4.291 12.136 13.244", "Ni 8.574 2.023 1.044", "Al 7.150 0.000 1.037", "Ni 8.576 4.045 3.086", "Al 7.168 2.020 3.091", "Ni 8.583 6.066 5.096", "Al 7.151 4.043 5.107", "Ni 8.586 8.093 7.119", "Al 7.151 6.070 7.119", "Ni 8.576 10.119 9.146", "Al 7.168 8.093 9.134", "Ni 8.554 12.136 11.142", "Al 7.150 10.113 11.188", "Ni 8.553 14.196 13.244", "Al 7.132 12.136 13.244", "Hf -1.430 12.136 13.244"]}}, "guest_on_a_face_r2SCAN": {"face": "upper", "height_over_the_host's_outermost_atom_ang": 0.18, "neighbours_ang": "4 Ni at 2.548, 2 Ni at 2.656, 2 Al at 2.909, 2 Al at 3.070", "bader_charge_e": 1.44, "work_function_eV": {"upper_face": 4.36, "lower_face": 4.85}, "starts_on_the_coarser_mesh": [{"start": "one of the search's", "ended": "as the one given"}], "structure": {"cell_ang": [[5.721, -4.045, 0.0], [5.721, 4.045, 0.0], [0.0, 0.0, 24.6]], "atoms_ang": ["Ni 0.001 2.021 6.354", "Al -1.431 0.000 6.174", "Ni 0.002 4.045 8.298", "Al -1.431 2.024 8.258", "Ni -0.001 6.072 10.273", "Al -1.431 4.045 10.300", "Ni 0.000 8.091 12.318", "Al -1.431 6.068 12.318", "Ni -0.009 10.108 14.355", "Al -1.431 8.091 14.350", "Ni -0.031 12.136 16.431", "Al -1.431 10.090 16.398", "Ni 0.053 14.168 18.291", "Ni 2.859 2.025 6.354", "Al 1.431 0.000 6.172", "Ni 2.859 4.045 8.294", "Al 1.430 2.023 8.259", "Ni 2.860 6.064 10.273", "Al 1.429 4.045 10.301", "Ni 2.860 8.091 12.318", "Al 1.430 6.068 12.318", "Ni 2.869 10.118 14.355", "Al 1.439 8.091 14.335", "Ni 2.819 12.136 16.338", "Al 1.430 10.113 16.344", "Ni 2.806 14.149 18.291", "Al 1.473 12.136 18.507", "Ni 5.722 2.025 6.354", "Al 4.290 0.000 6.177", "Ni 5.722 4.045 8.294", "Al 4.290 2.022 8.258", "Ni 5.720 6.064 10.273", "Al 4.290 4.045 10.300", "Ni 5.721 8.091 12.318", "Al 4.290 6.068 12.318", "Ni 5.712 10.118 14.355", "Al 4.290 8.091 14.365", "Ni 5.762 12.136 16.338", "Al 4.290 10.136 16.398", "Ni 5.774 14.149 18.291", "Al 4.290 12.136 18.456", "Ni 8.580 2.021 6.354", "Al 7.149 0.000 6.172", "Ni 8.579 4.045 8.298", "Al 7.151 2.023 8.259", "Ni 8.581 6.072 10.273", "Al 7.152 4.045 10.301", "Ni 8.581 8.091 12.318", "Al 7.151 6.068 12.318", "Ni 8.590 10.108 14.355", "Al 7.142 8.091 14.335", "Ni 8.611 12.136 16.431", "Al 7.151 10.113 16.344", "Ni 8.527 14.168 18.291", "Al 7.108 12.136 18.507", "Hf -1.431 12.136 18.688"]}}, "clean_slab_r2SCAN": {"work_function_eV": 4.87, "largest_move_from_the_crystal's_sites_ang": 0.11}, "rigid_opening_with_guests_r2SCAN": {"columns": ["opening_ang", "energy_J_per_m2", "traction_GPa"], "rows": ["0 | 0.0 | -0.07", "0.25 | 0.302 | 21.0", "0.45 | 0.786 | 26.4", "0.53 | 1.0 | 26.7", "0.65 | 1.321 | 26.2", "0.9 | 1.942 | 22.8", "1.4 | 2.829 | 12.8", "2.2 | 3.372 | 3.63", "apart | 3.624 | –"]}, "rigid_opening_clean_r2SCAN": {"columns": ["opening_ang", "energy_J_per_m2", "traction_GPa"], "rows": ["0 | 0.0 | 0.17", "0.25 | 0.322 | 21.9", "0.45 | 0.831 | 27.7", "0.52 | 1.025 | 28.0", "0.65 | 1.386 | 27.3", "0.9 | 2.027 | 23.4", "1.4 | 2.935 | 13.7", "2.2 | 3.5 | 3.41", "apart | 3.744 | –"]}, "run_times": ["r²SCAN relaxation of the crystal, in VASP (2 atoms): 230 s on 16 vCPUs (AMD EPYC).", "a search of cuts and their faces on the learned potential PET-MAD (14 atoms): 77 s on 16 vCPUs (AMD EPYC).", "r²SCAN relaxation of a slab, in VASP (14 atoms): 1,736 s on 16 vCPUs (AMD EPYC).", "r²SCAN trial of moments, in VASP (14 atoms): 523 s on 16 vCPUs (AMD EPYC).", "r²SCAN relaxation of a slab, from a shake, in VASP (14 atoms): 1,610 s on 16 vCPUs (AMD EPYC).", "a search of faces in a wider cell on the learned potential PET-MAD (56 atoms): 253 s on 16 vCPUs (Intel Xeon).", "r²SCAN relaxation of a slab, in VASP, 3 runs (56 atoms): 1,291 to 6,046 s each on 32 vCPUs (AMD EPYC).", "r²SCAN trial of moments, in VASP, 3 runs (56 atoms): 4,690 to 5,514 s each on 32 vCPUs (AMD EPYC, Intel Xeon).", "r²SCAN relaxation of a slab, from a shake, in VASP (56 atoms): 6,139 s on 32 vCPUs (AMD EPYC).", "a search of a guest's sites on the learned potential PET-MAD (56 atoms): 100 s on 16 vCPUs (Intel Xeon).", "r²SCAN single point of the closed cell, in VASP, 3 runs (56 atoms): 1,421 to 4,218 s each on 32 vCPUs (AMD EPYC).", "r²SCAN single point of a slab, in VASP, 4 runs (56 atoms): 3,327 to 15,864 s each on 32 vCPUs (AMD EPYC, Intel Xeon).", "r²SCAN single point of a partly opened cut, in VASP, 14 runs (56 atoms): 2,170 to 10,158 s each on 32 vCPUs (AMD EPYC, Intel Xeon).", "PBEsol relaxation of the crystal, in VASP (2 atoms): 21 s on 16 vCPUs (AMD EPYC).", "PBEsol single point of the closed cell, in VASP, 2 runs (56 atoms): 2,430 to 3,093 s each on 32 vCPUs (AMD EPYC, Intel Xeon).", "PBEsol single point of a slab, in VASP, 4 runs (56 atoms): 1,531 to 4,520 s each on 32 vCPUs (AMD EPYC, Intel Xeon).", "PBEsol single point of a partly opened cut, in VASP, 2 runs (56 atoms): 1,914 to 1,961 s each on 32 vCPUs (AMD EPYC).", "RPBE relaxation of the crystal, in VASP (2 atoms): 35 s on 16 vCPUs (AMD EPYC).", "RPBE single point of the closed cell, in VASP, 2 runs (56 atoms): 1,835 to 2,718 s each on 32 vCPUs (AMD EPYC).", "RPBE single point of a slab, in VASP, 4 runs (56 atoms): 2,106 to 5,434 s each on 32 vCPUs (AMD EPYC, Intel Xeon).", "RPBE single point of a partly opened cut, in VASP, 2 runs (56 atoms): 2,249 to 2,894 s each on 32 vCPUs (AMD EPYC).", "r²SCAN+rVV10 single point of the closed cell, in VASP, 2 runs (56 atoms): 1,613 to 5,011 s each on 32 vCPUs (AMD EPYC).", "r²SCAN+rVV10 single point of a slab, in VASP, 4 runs (56 atoms): 2,456 to 5,482 s each on 32 vCPUs (AMD EPYC, Intel Xeon).", "r²SCAN+rVV10 single point of a partly opened cut, in VASP, 2 runs (56 atoms): 2,231 to 4,072 s each on 32 vCPUs (AMD EPYC).", "r²SCAN relaxation of the crystal with its guest, in VASP (56 atoms): 5,024 s on 32 vCPUs (Intel Xeon)."]}